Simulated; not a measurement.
{"formula": "FrCuGaF6", "space_group": "Imma", "property": "a calculation that gave no result", "of": {"calculation": "magnetocrystalline anisotropy", "settings": {"functional": "r2SCAN", "self-consistent": false}}, "method": {"name": "magnetocrystalline anisotropy, for the crystal as relaxed in r²SCAN", "program": "dft"}, "notes": ["The remaining notes are on the crystal's structure and ground state.", "Nearly all the compounds of Fr from which the hull is built are copies of like elements' compounds, so a missing competing phase is likelier than usual.", "r²SCAN can choose the wrong magnetic order, or give one to a crystal that really has none."], "caution": "The crystal's structure or ground state is in some doubt; see the notes after the results.", "structure": {"cell": {"a": 7.093, "b": 7.413, "c": 10.506}, "sites": [["Fr", "4e", 0, 0.25, 0.6231], ["Cu", "4c", 0.25, 0.25, 0.25], ["Ga", "4a", 0, 0, 0], ["F", "4e", 0, 0.25, 0.3125], ["F", "4e", 0, 0.25, 0.9439], ["F", "16j", 0.1885, 0.047, 0.12]], "relaxed_in": "r²SCAN", "starting_structure": "a guess, made by putting other elements into another crystal's structure, with its cell estimated from like compounds, by learned potentials and a fit to DFT's volumes"}, "ground_state": {"method": "r²SCAN", "program": "dft", "energy_above_hull_meV_per_atom": 0, "magnetic_order": "antiferromagnetic"}, "notes_on_the_results": {"notes": ["The anisotropy is not settled, since the spins' response to spin–orbit coupling could not be solved in second variation. Self-consistent runs, which don't need that response, weren't made.", "The remaining notes are on the crystal's structure and ground state.", "Without a U, the gap in r²SCAN of a compound with moments on an open d shell can be several times too narrow."]}, "run_times": {"this_calculation": ["r²SCAN single point with force-theorem magnetic anisotropy, stopped by an error (18 atoms, 45 k-points, spin-polarised): 65 s on 16 vCPUs (Intel Xeon).", "r²SCAN single point (18 atoms, 45 k-points, spin-polarised): 2.0 min on 4 vCPUs (Intel Xeon).", "pymatgen, Ewald sums of magnetic dipoles: 1 s on 4 vCPUs (AMD EPYC).", "Together these used 25 vCPU-minutes."]}}